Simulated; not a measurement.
{"property": "nucleation of a metal on a surface: a small cluster, flat against heaped", "metal": "Bi", "atoms": 6, "substrate": "bare GaAs(110)", "series": ["Bi clusters on bare GaAs(110), by the number of atoms", "Clusters of 6 atoms on bare GaAs(110), by the metal", "Clusters of 6 Bi atoms, by the substrate"], "slab": "The slab was cut from the bulk crystal, with 5 atomic layers and a bare, relaxed back. The lowest 2 are held. Its cell has 60 atoms.", "method": "Plane-wave PAW DFT in our DFT code, with a dipole correction, a 2×2 k-mesh shifted off Γ and 0.03 eV of Gaussian smearing, from which the energies are extrapolated to none. r²SCAN+rVV10 (cutoff 450 eV) chose the structures. PBEsol (420 eV) and rev-vdW-DF2 (420 eV) relaxed those again wherever they give a value, with no wider search. All are on r²SCAN+rVV10's lattice. HSE06+D3(BJ) (420 eV) gives single points on r²SCAN+rVV10's structures. In our DFT code each final energy had a search for lower electronic states with collinear spins, which doesn't try every magnetic order. There is no spin–orbit, zero-point or thermal term, and no vibrations were calculated. The free atom is in each method's lowest state, which needn't be the real atom's.", "search": "The learned potentials PET-MAD-S v1.6.0 and PET-OMat-S v1.0.0 (with D3) and a third one relaxed 510 random, grown and altered starts, and any that split or came within 4.3 Å of its periodic image was dropped. r²SCAN+rVV10 at 450 eV on a 1×1 k-mesh shifted off Γ began to relax 22 of their low structures, and went on with 5, of which 3 had the full settings. A potential also chose some of the relaxations' steps, but every structure here ends on DFT's own forces (at most 0.06 eV/Å, or 0.08 in the other relaxed methods).", "definitions": "A cluster is heaped if an atom sits on top of others, or stands over 1.2 Å above one and clearly further from the slab, so an upright one counts. Any other is called flat, and can be tilted, puckered or even three-dimensional. Either may be a saddle. One under which a bond of the slab has parted counts apart, as reacted. Reactions, alloying and defects weren't searched for. But for their difference, the energies are of the lower of flat and heaped, and a positive binding is a gain.", "known_errors": "This method missed our own marks against measurements. In r²SCAN+rVV10, dimers' binding on metals had a median error of 47% (0.09 eV; always guessing the measured median gives 34%), too strong in 6 of 14, with the right sign in 10 of 11 changes over 0.1 eV. Lone atoms' binding, nearly all on metals, had a median error of 26% (0.53 eV; always guessing the measured median gives 15%), too strong in 21 of 26, with the right sign in 48 of 62 changes over 0.1 eV. Whether the flat cluster of six is the lower gave the observed wetting in 50 of 59 pairs, and wrongly said 'wets' in 9 and 'does not wet' in 0, while guessing that metals alone are wetted gets 50. No nitride, silica or passivated face was among these. A search of twice the effort from another seed, on 25 random pairs of this sort, ended over 0.1 eV lower for 8 of 129 structures and as much higher for 1 (by at most 1.2 eV, or 11% of that one's binding against free atoms). It found 6 forms that the first hadn't, and missed 3. With a denser mesh (and a metal one layer thicker) or a wider sheet, the binding per atom of 12 clusters of four against free atoms moved by at most 0.09 eV (2%). Heaped less flat moved by at most 0.11 eV (10% of its mean size), but for one case whose new search missed the lowest heap, by 2.0 eV.", "energies_eV": {"heaped less flat, for the whole cluster (positive if flat is lower)": {"r²SCAN+rVV10": -0.35, "PBEsol": -0.33, "rev-vdW-DF2": -0.29, "HSE06+D3(BJ)": -0.33}, "binding per atom, against lone adatoms": {"r²SCAN+rVV10": 0.82, "PBEsol": 0.78, "rev-vdW-DF2": 0.75, "HSE06+D3(BJ)": 0.88}, "binding of the last atom, against a lone adatom": {"r²SCAN+rVV10": 1.3, "PBEsol": 1.22, "rev-vdW-DF2": 1.14}, "binding per atom, against free atoms": {"r²SCAN+rVV10": 2.59, "PBEsol": 2.91, "rev-vdW-DF2": 2.79, "HSE06+D3(BJ)": 2.9}, "binding against two clusters, of 4 and 2 atoms": {"r²SCAN+rVV10": 1.09, "PBEsol": 0.93, "rev-vdW-DF2": 0.91, "HSE06+D3(BJ)": 1.15}, "binding against two clusters, of 3 and 3 atoms": {"r²SCAN+rVV10": 1.8, "PBEsol": 1.87, "rev-vdW-DF2": 1.84}}, "agreement_on_the_sign": {"heaped less flat, for the whole cluster (positive if flat is lower)": "all 4 methods agree", "binding per atom, against lone adatoms": "all 4 methods agree"}, "structures_in_r²SCAN+rVV10": {"surface_cell_ang": [[11.98, 0.0], [0.0, 11.3]], "flat": {"shape": "planar", "raised_atoms": 0, "distances_between_neighbours_ang": [2.99, 3.03, 3.04, 3.06, 3.1], "each_atom's_nearest_in_the_slab_ang": ["Ga 2.71", "As 2.79", "As 2.80, Ga 2.88", "As 2.80, Ga 2.90", "As 2.72", "Ga 2.73"], "heights_over_the_clean_slab's_highest_atom_but_H_ang": [2.24, 2.33, 1.62, 1.66, 2.21, 2.33], "largest_move_of_a_slab_atom_but_H_ang": 0.89, "bader_charge_e": 0.47, "atoms'_Hirshfeld_moments_muB": [0.0, 0.0, 0.0, 0.0, 0.0, 0.0], "moment_of_the_cell_muB": 0.0, "highest_filled_and_lowest_empty_level_on_the_mesh_from_the_vacuum_eV": [-4.78, -3.4], "binding_within_the_cluster_lifted_off_and_frozen_eV": 8.08, "binding_of_that_frozen_cluster_to_the_slab_eV": 7.12, "distance_to_its_periodic_image_ang": 5.3, "atoms_from_its_middle_ang": ["Bi -2.00 -0.67 0.18", "Bi 0.18 -2.73 0.26", "Bi 3.47 3.59 -0.45", "Bi -4.69 -1.93 -0.40", "Bi 0.79 2.24 0.14", "Bi 2.25 -0.49 0.27"], "nearest_slab_atoms_ang": ["Ga -1.82 0.39 -2.31", "As 0.32 1.59 -2.46", "Ga 2.35 0.22 -2.36", "As 0.46 -4.04 -2.19", "As -3.82 -3.82 -2.28", "As 4.33 1.67 -2.29", "Ga 2.58 5.68 -2.22", "Ga -5.38 0.25 -2.19"]}, "heaped": {"shape": "three-dimensional", "raised_atoms": 1, "distances_between_neighbours_ang": [3.01, 3.02, 3.02, 3.04, 3.05, 3.07, 3.79], "each_atom's_nearest_in_the_slab_ang": ["Ga 2.69", "As 2.71", "As 2.80, Ga 2.87", "Ga 2.70", "As 2.75", "Ga 3.97"], "heights_over_the_clean_slab's_highest_atom_but_H_ang": [2.05, 1.97, 1.61, 2.26, 2.22, 3.54], "largest_move_of_a_slab_atom_but_H_ang": 0.74, "bader_charge_e": 0.44, "atoms'_Hirshfeld_moments_muB": [0.0, 0.0, 0.0, 0.0, 0.0, 0.0], "moment_of_the_cell_muB": 0.0, "highest_filled_and_lowest_empty_level_on_the_mesh_from_the_vacuum_eV": [-4.89, -3.34], "binding_within_the_cluster_lifted_off_and_frozen_eV": 9.05, "binding_of_that_frozen_cluster_to_the_slab_eV": 6.5, "distance_to_its_periodic_image_ang": 5.1, "atoms_from_its_middle_ang": ["Bi -0.55 -2.73 -0.23", "Bi 1.74 1.46 -0.30", "Bi 2.38 -3.39 -0.66", "Bi -0.53 3.44 -0.01", "Bi -2.70 1.34 -0.06", "Bi -0.35 -0.12 1.27"], "nearest_slab_atoms_ang": ["Ga -0.65 -1.31 -2.51", "Ga -0.73 4.61 -2.44", "As 1.31 0.15 -2.64", "As -2.63 0.15 -2.53", "As 1.44 -5.28 -2.50", "Ga 3.26 -1.36 -2.49"]}}, "states_in_HSE06+D3(BJ)": {"flat": {"moment_of_the_cell_muB": 0.0, "highest_filled_and_lowest_empty_level_on_the_mesh_from_the_vacuum_eV": [-4.93, -3.19]}, "heaped": {"moment_of_the_cell_muB": 0.0, "highest_filled_and_lowest_empty_level_on_the_mesh_from_the_vacuum_eV": [-5.05, -3.15]}, "clean slab": {"band_edges_from_the_vacuum_on_a_2x2_mesh_through_Gamma_eV": [-5.33, -4.0]}, "D3's_part_of_heaped_less_flat_which_can_jump_with_coordination_eV": 0.08}, "lone_adatom": {"binding_against_the_free_atom_eV": {"r²SCAN+rVV10": 1.77, "PBEsol": 2.13, "rev-vdW-DF2": 2.05, "HSE06+D3(BJ)": 2.03}, "in_r²SCAN+rVV10": {"each_atom's_nearest_in_the_slab_ang": ["As 2.85, Ga 2.95, Ga 2.95"], "heights_over_the_clean_slab's_highest_atom_but_H_ang": [1.12], "largest_move_of_a_slab_atom_but_H_ang": 0.38, "bader_charge_e": 0.15, "atoms'_Hirshfeld_moments_muB": [0.6], "moment_of_the_cell_muB": 1.0, "highest_filled_and_lowest_empty_level_on_the_mesh_from_the_vacuum_eV": [-5.02, -4.22]}}, "free_atom's_unpaired_electrons": {"r²SCAN+rVV10": 3.0, "PBEsol": 3.0, "rev-vdW-DF2": 3.0, "HSE06+D3(BJ)": 3.0, "r²SCAN+rVV10 in VASP": 3.0}, "clean_slab_in_r²SCAN+rVV10": {"band_edges_from_the_vacuum_on_a_2x2_mesh_through_Gamma_eV": [-5.17, -4.16]}, "other_runs": "Those of the lone adatom, the clean slab and the other references are in this pair's record of two atoms, and each smaller cluster's in its own.", "run_times": ["relaxations with a learned potential, and not DFT, 5 runs (66 atoms): 1 to 17 s each on one shared H100.", "search for a cluster's structures on the learned potential PET-MAD-S v1.6.0 (66 atoms): 377 s on 8 vCPUs (AMD EPYC).", "search for a cluster's structures on the learned potential PET-OMat-S v1.0.0 (66 atoms): 308 s on 8 vCPUs (AMD EPYC).", "r²SCAN+rVV10 points of a first look at a cluster, in our DFT code, 7 runs (66 atoms): 123 to 313 s each on 8 vCPUs (AMD EPYC, AMD EPYC 9755, Intel Xeon).", "r²SCAN+rVV10 points of a first look at a cluster (first steps chosen on PET-OMat-S v1.0.0, corrected to them), in our DFT code, 10 runs (66 atoms): 130 to 238 s each on 8 vCPUs (AMD EPYC, AMD EPYC 9755, Intel Xeon).", "r²SCAN+rVV10 points of a first look at a cluster (first steps chosen on PET-MAD-S v1.6.0, corrected to them), in our DFT code, 5 runs (66 atoms): 113 to 243 s each on 8 vCPUs (AMD EPYC, AMD EPYC 9755, Intel Xeon).", "r²SCAN+rVV10 points that relax a cluster, in our DFT code, 2 runs (66 atoms): 31 to 53 s each on 8 vCPUs (AMD EPYC 9755).", "r²SCAN+rVV10 points that relax a cluster (first steps chosen on PET-OMat-S v1.0.0, corrected to them), in our DFT code, 2 runs (66 atoms): 34 to 39 s each on 8 vCPUs (AMD EPYC 9755).", "r²SCAN+rVV10 points that relax a cluster, with the search for lower states, in our DFT code, 2 runs (66 atoms): 228 to 248 s each on 16 vCPUs (AMD EPYC).", "r²SCAN+rVV10 points that relax a cluster, with the search for lower states (first steps chosen on PET-OMat-S v1.0.0, corrected to them), in our DFT code (66 atoms): 371 s on 16 vCPUs (Intel Xeon).", "PBEsol points that relax a cluster, with the search for lower states, in our DFT code, 2 runs (66 atoms): 70 to 121 s each on 16 vCPUs (AMD EPYC).", "rev-vdW-DF2 points that relax a cluster, with the search for lower states, in our DFT code, 2 runs (66 atoms): 142 to 161 s each on 16 vCPUs (AMD EPYC).", "HSE06+D3(BJ) single point of a cluster on its slab, with the search for lower states, in our DFT code, 2 runs (66 atoms): 726 to 841 s each on 32 vCPUs (AMD EPYC).", "r²SCAN+rVV10 single points of a cluster lifted off its slab, with the search for lower states, in our DFT code, 2 runs (6 atoms): 157 to 186 s each on 8 vCPUs (AMD EPYC)."]}